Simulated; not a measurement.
{"formula": "GaZr5S8", "space_group": "C2/m", "property": "plasma frequency and Fermi velocity", "method": {"name": "r²SCAN", "program": "The DFT code and BoltzTraP2 26.3.1", "known_error": "In our tests on 28 metals, its plasma frequencies missed the measured ones by 13% in the median and were mostly too high, most of all in the magnets Fe and FeSn, at 1.7 and 2.6 times the measured."}, "notes": ["BoltzTraP2 interpolated the bands from 4222 irreducible k-points. The sums over the Fermi surface are at 300 K, without spin–orbit coupling. The plasma frequency is Drude's, unscreened. All electrons are taken to have one mean free path λ, which isn't calculated. Correlations that make electrons heavier are left out."], "values": {"plasma_frequency_eV": 1.84, "rms_fermi_velocity_1e5_m_per_s": 2.18, "resistivity_times_mean_free_path_1e-16_ohm_m2": 34.5, "lowest_plasma_frequency_eV": 1.15, "highest_plasma_frequency_eV": 2.59, "resistivity_times_mean_free_path_along_best_axis_1e-16_ohm_m2": 18.5, "resistivity_times_mean_free_path_along_worst_axis_1e-16_ohm_m2": 79.7}, "structure": {"cell": {"a": 18.609, "b": 3.612, "c": 9.434, "beta": 104.03}, "sites": [["Ga", "2a", 0, 0, 0], ["Zr", "2d", 0, 0.5, 0.5], ["Zr", "4i", 0.1649, 0, 0.4904], ["Zr", "4i", 0.206, 0, 0.8494], ["S", "4i", 0.0759, 0, 0.6648], ["S", "4i", 0.2598, 0, 0.329], ["S", "4i", 0.3396, 0, 0.0012], ["S", "4i", 0.4116, 0, 0.6736]], "relaxed_in": "r²SCAN", "starting_structure": "a guess, made by putting other elements into a known structure and scaling its cell"}, "ground_state": {"method": "r²SCAN", "program": "dft", "energy_above_hull_meV_per_atom": 111, "magnetic_order": "none"}, "notes_on_the_results": {"notes": ["The plasma frequency is 2.59 eV along b, 1.46 at 9° from [10−1] and 1.15 at 28° from [101], with a root mean square of 1.84. On their own k-mesh, these sums have 0.60 states per eV and atom at the Fermi level.", "The resistivity times λ is 18.5 × 10⁻¹⁶ Ω m² along b, 49.1 at 6° from [10−1] and 79.7 at 30° from the normal to the ab plane, with a harmonic mean of 34.5."]}, "run_times": {"this_property": ["r²SCAN single point with band energies, 11 runs (14 atoms, 192 k-points): from 13 s (bands at 74 k-points) to 66 s (bands at 1,408 k-points) on 16 vCPUs (AMD EPYC), summing to 6.3 min.", "BoltzTraP2, band interpolation and Boltzmann transport, 4 runs (14 atoms, 5 bands): from 3 s (74 irreducible k-points) to 9 s (1,352 irreducible k-points) on 4 vCPUs (AMD EPYC), summing to 20 s.", "BoltzTraP2, band interpolation and Boltzmann transport (14 atoms, 5 bands, 4,222 irreducible k-points): 41 s on 32 vCPUs (AMD EPYC).", "Together these used 2.1 vCPU-hours."]}}